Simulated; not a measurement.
{"series": "Adsorption of MoF6 on fluorinated crystalline oxides", "what_changes": "the oxide", "about": "These values are gathered from the members' own records, and the series may have further members that aren't given here. A pair of members is compared in the methods that have both. The methods disagree on it if two put it in opposite orders, each by more than any stated margin, and it's otherwise too close to tell if one is within that margin. Signs are counted likewise. A percentage is null where the mean size is within the margin. Agreement between methods doesn't show that they're right.", "quantities": [{"quantity": "adsorption energy, in eV", "methods_and_checks": ["Plane-wave PAW DFT, with one adsorbate in a periodic slab's cell. A learned potential proposed the poses, r²SCAN+rVV10 relaxed the best, and the other functionals took its lowest structure, which they relaxed again on metals and left as it was elsewhere, so another form may be lower in them. Each value is for the lowest structure found in which the adsorbate stays whole, counted from the clean slab and the free adsorbate, and is negative for binding. A member that reacted in every start, or in effect in its lowest structure, is missing. Reactions weren't searched for and no barrier was calculated, so a member with no remark on a lower product may be only metastable too. Members can also differ in their cell, as each one's coverage shows, and unlike surfaces in their slab's thickness and in how fully they're ended."], "members": [{"member": "fluorinated α-Al₂O₃(0001), with 15.3 bridging F per nm²", "note": "0.7 per nm²; no bond to the surface; its class is unchecked against measurements", "r²SCAN+rVV10": -0.28, "rev-vdW-DF2": -0.18, "RPBE-D3": -0.23, "HSE06-D3": -0.34, "ωB97M-V": -0.26}, {"member": "fluorinated anatase TiO₂(101), with 5.2 terminal F and 5.2 bridging F per nm²", "note": "0.9 per nm²; no bond to the surface; its class is unchecked against measurements", "r²SCAN+rVV10": -0.32, "rev-vdW-DF2": -0.21, "RPBE-D3": -0.29, "HSE06-D3": -0.38, "ωB97M-V": -0.29}, {"member": "fluorinated wurtzite ZnO(10-10), with 11.9 F per nm²", "note": "0.7 per nm²; Mo bonded to the surface's O at 1.70 Å, with 1 Mo–F bond much stretched, with 3 Zn–O bonds of the slab opened, reaching below the outermost atoms; counted from a metastable form of the clean slab; the search also met a lower product of a reaction, at -1.88 eV in r²SCAN+rVV10; its class is unchecked against measurements; its own record has a doubt", "r²SCAN+rVV10": -1.22, "rev-vdW-DF2": -0.31, "RPBE-D3": -0.02, "HSE06-D3": -0.81, "ωB97M-V": -1.26}, {"member": "fluorinated β-Ga₂O₃(010), with 2.9 terminal F and 8.7 bridging F per nm²", "note": "0.7 per nm²; Mo bonded to the surface's F at 2.02 Å; counted from a metastable form of the clean slab; its class is unchecked against measurements", "r²SCAN+rVV10": -1.12, "rev-vdW-DF2": -0.55, "RPBE-D3": -0.14, "HSE06-D3": -0.81, "ωB97M-V": -1.02}, {"member": "fluorinated bixbyite Y₂O₃(111), with 3.1 bridging F per nm²", "note": "0.5 per nm²; Mo bonded to the surface's O at 1.75 Å, with 1 Mo–F bond much stretched, with 1 Y–O bond of the slab opened; its class is unchecked against measurements; its own record has a doubt", "r²SCAN+rVV10": -3.07, "rev-vdW-DF2": -2.42, "RPBE-D3": -1.92, "HSE06-D3": -2.98, "ωB97M-V": -3.04}, {"member": "fluorinated bixbyite In₂O₃(111), with 3.4 bridging F per nm²", "note": "0.6 per nm²; Mo bonded to the surface's O at 1.85 Å, with 1 In–O bond of the slab opened; the search also met a lower product of a reaction, at -2.63 eV in r²SCAN+rVV10; its class is unchecked against measurements", "r²SCAN+rVV10": -1.77, "rev-vdW-DF2": -0.96, "RPBE-D3": -0.52, "HSE06-D3": -1.57, "ωB97M-V": -1.71}, {"member": "fluorinated rutile SnO₂(110), with 4.7 terminal F and 4.7 bridging F per nm²", "note": "0.8 per nm²; no bond to the surface; its class is unchecked against measurements", "r²SCAN+rVV10": -0.39, "rev-vdW-DF2": -0.23, "RPBE-D3": -0.26, "HSE06-D3": -0.39, "ωB97M-V": -0.36}, {"member": "fluorinated monoclinic HfO₂(-111), with 18.3 F per nm²", "note": "0.8 per nm²; F bonded to the surface's Hf at 2.37 Å, with 1 Hf–F bond of the slab opened; counted from a metastable form of the clean slab; its class is unchecked against measurements", "r²SCAN+rVV10": -0.54, "rev-vdW-DF2": -0.28, "RPBE-D3": -0.21, "HSE06-D3": -0.56, "ωB97M-V": -0.51}], "agreement": {"margin": 0.05, "all methods": {"on_each_member's_sign": {"agree": 7, "disagree": 0, "too_close_to_tell": 1}, "on_each_pair's_order": {"agree": 13, "disagree": 10, "too_close_to_tell": 5}}, "rev-vdW-DF2 against r²SCAN+rVV10": {"on_each_member's_sign": {"agree": 8, "disagree": 0}, "on_each_pair's_order": {"agree": 22, "disagree": 1, "too_close_to_tell": 5}, "mean_difference": 0.446, "mean_absolute_difference_as_percent_of_the_mean_size": 41.0, "mean_absolute_difference_in_changes_between_members_as_percent_of_their_mean_size": 36.7}, "RPBE-D3 against r²SCAN+rVV10": {"on_each_member's_sign": {"agree": 7, "disagree": 0, "too_close_to_tell": 1}, "on_each_pair's_order": {"agree": 13, "disagree": 10, "too_close_to_tell": 5}, "mean_difference": 0.64, "mean_absolute_difference_as_percent_of_the_mean_size": 58.8, "mean_absolute_difference_in_changes_between_members_as_percent_of_their_mean_size": 60.3}, "HSE06-D3 against r²SCAN+rVV10": {"on_each_member's_sign": {"agree": 8, "disagree": 0}, "on_each_pair's_order": {"agree": 24, "disagree": 0, "too_close_to_tell": 4}, "mean_difference": 0.109, "mean_absolute_difference_as_percent_of_the_mean_size": 13.2, "mean_absolute_difference_in_changes_between_members_as_percent_of_their_mean_size": 19.7}, "ωB97M-V against r²SCAN+rVV10": {"on_each_member's_sign": {"agree": 8, "disagree": 0}, "on_each_pair's_order": {"agree": 27, "disagree": 0, "too_close_to_tell": 1}, "mean_difference": 0.0325, "mean_absolute_difference_as_percent_of_the_mean_size": 3.9, "mean_absolute_difference_in_changes_between_members_as_percent_of_their_mean_size": 4.0}}}]}